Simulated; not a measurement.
{"title": "Electromigration barriers: the Al antisite with a vacancy in Al5Mo", "crystal": {"formula": "Al5Mo", "structure": "space group R-3c", "space group": "R-3c (167)", "r²SCAN conventional cell's edges in Å, and its angles": [4.904, 4.904, 26.212, 90.0, 90.0, 120.0]}, "method": "Plane-wave PAW DFT in our DFT code, in a periodic cell of 192 sites, at the perfect crystal's lattice at 0 K, with no spin–orbit coupling or zero-point energy. The learned potential PET-MAD proposed the starting structures, and gives none of the values. Structures and vibrations are r²SCAN's, without spin, with 0.25 eV of Gaussian smearing and k-points about 0.22 Å⁻¹ apart. Energies are single points on an interpolated mesh that is three times as fine, extrapolated from 0.15 eV of smearing to none, each with a search for lower electronic and magnetic states at 0.32 Å⁻¹. PBEsol and RPBE take those structures, scaled to their own volumes of the crystal. The smooth cutoff's middle is 450 eV in r²SCAN and 360 eV in the others. Each energy is corrected to zero pressure, by r²SCAN's stress and bulk modulus. The vibrations of form 2 and form 3 were run separately, in 68 minutes on an H100, and aren't among its listed runs.", "lab_check": "This method missed its lab check. The main method differed from the measured values of 12 energies of vacancies' formation and migration by 12% on average; 5 elements' activation energies of self-diffusion by 3% on average; 5 elements' diffusion coefficients at high temperatures by a factor of 6.9 on average (all too low); 7 tracers' activation energies in compounds by 27% on average (5 too high); and 4 tracers' diffusion coefficients in compounds by a factor of 110 on average (all too low). Those are in Al, Co, Cu, Mo, MoSi2, Ni2Si, Ni3Al, NiAl, TiAl and W, and we found no firm value for Ru, Rh or Ir. Only the compounds' tracers were outside our limits. Compounds were taken as exactly stoichiometric, though a slight excess of one element can move their energies by more than these misses.", "our_tests": "In r²SCAN, in five or six crystals of high symmetry, cells of over twice the size moved 24 single defects' formation energies by 2% on average (0.13 eV at most), and 10 vacancies' barriers by 2% (0.08 eV). One of those cells' 9 searches for an interstitial missed its lowest form, by 0.2 eV. Denser k-points moved such energies by under 1% on average, and prefactors by up to threefold. A second search, on another potential, repeated 20 of 20 defects' barriers, and VASP's single points differed on 13 by under 1% on average (0.04 eV at most). A search can still miss a lower form or route. ", "about": "As this defect travels it carries 1 Al atom with it and 2 Mo atoms the other way. A migration barrier is the highest saddle of the lowest route found on which the defect advances without end, over the lowest form that has the same atoms, which needn't lie on that route. How much it carries depends on its number too, so the activation energy adds its formation energy, with atoms taken from or given to the bulk. That is an effective energy at 300 °C, with the chemical potentials that the bulk's single defects set at the exact composition. Rates are from classical harmonic transition-state theory, with the forms in equilibrium with each other, and are poor for barriers under about 0.15 eV. All methods use r²SCAN's vibrations of all the free atoms, in which any mode under 1.0 THz counts as that, but for a saddle's unstable one. Diffusion is that of a walk on the listed hops. A hop with no prefactor of its own takes that of r²SCAN's limiting one, and a form with no vibrations of its own takes the entropy of r²SCAN's lowest. The walk's count of parallel paths can be threefold off. The temperatures stand for a working chip, an accelerated test and the hottest step in making its wiring, at zero pressure. The current's force isn't calculated here. Lengths are in Å, volumes in Å³, charges in e and moments in μB. Directions have three indices. Bader charges are rough, and are left out where the program found their basins unstable.", "search": {"about": "The potential tried hops of near atoms of either element into an empty site, and of two in a chain where one alone fell back. The defect had to stay within about 5 Å across, with at most three further misplaced atoms or empty sites. It sought no saddle over 7 eV. r²SCAN screened the likely hops by single points, and refined the lowest routes by climbing-image elastic bands.", "on the potential": {"forms": 123, "elastic bands": 372}, "in r²SCAN": {"single points": 61, "relaxations": 22, "elastic bands": 22}}, "effective formation energy of its lowest form, eV": {"r²SCAN": 2.08, "PBEsol": 2.04, "RPBE": 1.69, "spread": "0.38 eV, or 20% of their mean size"}, "binding energy of form 1 against its parts far apart (Mo vacancy and Al on Mo's site), in eV, positive if bound": {"r²SCAN": 0.09, "PBEsol": 0.09, "RPBE": 0.09}, "supercell": [[9.8071, 5.6621, 8.7374], [-9.8071, 5.6621, 8.7374], [0.0, -11.3243, 8.7374]], "perfect crystal, in r²SCAN": {"Al": {}, "Mo": {}}, "forms, with energies over each method's lowest": [{"form": 1, "energy, eV": {"r²SCAN": 0.0, "PBEsol": 0.01, "RPBE": 0.0}, "in r²SCAN": {"parts": [{"part": "Mo vacancy", "neighbours": {"Al": "2 at 2.64, 1 at 2.66, 1 at 2.67, 1 at 2.69, 1 at 2.70, 1 at 2.81, 1 at 2.84, 4 at 2.86"}, "neighbours in the perfect cell": {"Al": "6 at 2.71, 6 at 2.83"}}, {"part": "Al on Mo's site", "neighbours": {"Al": "5 at 2.73, 1 at 2.79, 2 at 2.86, 1 at 2.87, 2 at 2.89, 1 at 2.92"}}], "the parts' distances from each other, from an antisite's lattice site": [4.9], "structure": {"elements, in order": "Al161Mo30", "positions": [[-2.4486, -7.0875, 13.1673], [-1.6732, 2.8333, 10.9278], [-3.213, 5.6612, 15.2887], [-2.4524, 4.2423, 8.6807], [-3.2911, 2.8758, 15.2927], [7.3464, -1.3935, 13.0682], [-1.6076, 5.6181, 10.9204], [-2.4486, 4.2498, 17.5314], [-0.8271, 4.2008, 15.2871], [-4.0583, 4.2872, 10.9261], [-4.9003, -2.8455, 13.1087], [-4.1416, 7.0788, 10.9233], [4.1291, 4.2449, 6.5502], [-4.9074, -2.832, 17.4131], [4.0619, 1.4595, 6.5555], [4.9029, 2.8433, 13.0834], [-4.064, -1.4604, 19.6553], [4.9038, 2.8365, 8.799], [6.5103, 2.7877, 6.5462], [3.28, -8.4473, 10.9232], [-7.3458, 1.3945, 13.1543], [3.1964, -5.6645, 10.9193], [1.6886, -2.8342, 15.2867], [2.4533, -4.247, 8.678], [1.6018, -5.6214, 15.2904], [2.4511, 7.09, 13.0381], [3.2973, -2.8753, 10.9209], [2.4473, -4.2452, 17.5338], [4.051, -4.3075, 15.2666], [0.8354, -4.1794, 10.9455], [2.4365, -7.0802, 13.168], [3.2287, 2.8327, 10.9259], [1.6851, 5.6799, 15.2775], [2.4548, 4.2486, 8.6797], [1.6647, 2.882, 15.3002], [-7.3436, -1.4369, 13.0243], [3.3052, 5.6344, 10.918], [2.422, 4.2584, 17.5414], [4.0585, 4.1923, 15.32], [0.8499, 4.2934, 10.9193], [-0.0003, -0.014, 4.4423], [0.7578, -1.4159, 10.9245], [-0.744, 1.4178, 15.291], [0.0005, -0.0074, 8.6805], [-0.8531, -1.3722, 15.2864], [-0.0065, 0.0164, 21.7865], [0.8549, 1.3729, 10.9265], [0.0047, 0.001, 17.5322], [1.6142, -0.0715, 15.2763], [-1.5959, 0.0627, 10.941], [-0.0132, -2.8253, 13.178], [0.7665, 7.0849, 10.9211], [-0.7721, 9.9288, 15.2902], [0.004, -2.8235, 17.4117], [-0.8404, 7.1301, 15.2859], [-0.003, -2.8498, 4.2982], [0.8466, -1.4373, 19.6591], [-0.0009, 8.4954, 17.5356], [1.6072, 8.4687, 15.2884], [-1.6041, -2.7825, 19.6544], [-2.442, 1.4152, 13.1803], [-1.6853, 0.0068, 19.6561], [6.5806, -2.823, 15.2675], [-2.4467, 1.4177, 17.4109], [6.5049, -5.6307, 15.2701], [-2.4602, 1.3913, 4.333], [-1.6203, 2.8038, 19.6584], [7.3553, -4.3042, 17.5374], [8.9433, -4.2414, 15.2918], [5.7441, -4.2021, 10.9115], [-2.4505, -1.4148, 21.8945], [8.1195, 2.8226, 10.923], [-3.2523, -0.0339, 6.5674], [7.3525, 4.2404, 8.6827], [-3.3586, -2.7386, 6.5788], [-2.4656, -1.411, 13.0472], [-1.5993, -0.0678, 2.2075], [-2.4314, -1.3899, 8.8059], [-0.8448, -1.4838, 6.5471], [5.7447, 4.299, 10.927], [-4.9036, 5.6582, 13.1686], [5.6741, -1.4132, 10.9168], [4.1536, 1.4619, 15.3087], [4.9045, -0.0003, 8.678], [4.0962, -1.3773, 15.279], [-4.8974, -5.6531, 13.0622], [5.74, 1.3843, 10.9209], [4.8679, -0.0072, 17.555], [6.4844, 0.0164, 15.2921], [3.2949, 0.0445, 10.9175], [4.8998, -2.8337, 13.1467], [5.6979, 7.0993, 10.929], [-5.6699, 4.2598, 6.5554], [4.863, -2.8568, 17.4082], [-5.7636, 1.4852, 6.5403], [-4.9019, 2.8251, 13.0492], [-4.041, -7.1402, 10.9567], [-4.9051, 2.8303, 8.7981], [-3.2976, 2.7754, 6.5607], [3.286, -2.771, 19.6725], [2.464, 1.413, 13.1632], [3.2258, 0.0485, 19.6592], [-8.1, -2.8266, 15.2687], [2.4288, 1.3951, 17.4005], [-8.2085, -5.5982, 15.294], [2.4543, 1.4101, 4.3181], [-6.4559, -2.9132, 10.8676], [-7.3466, -4.2493, 17.5302], [-5.7368, -4.2861, 15.2807], [0.8325, 1.473, 19.6721], [2.4558, -1.391, 21.914], [-6.5848, 2.8117, 10.9231], [1.6838, -0.0088, 6.5567], [-7.3568, 4.2483, 8.6779], [1.61, -2.8109, 6.5498], [2.4584, -1.4186, 13.0333], [-6.5122, 5.6094, 10.9281], [2.4473, -1.4217, 8.8006], [4.058, -1.465, 6.5551], [0.843, -1.385, 2.1843], [0.0017, 5.6667, 13.1608], [0.7461, 4.2447, 19.6639], [-0.7727, -4.2812, 6.5468], [-0.003, 5.6638, 17.415], [-0.8479, -7.0243, 6.5328], [0.0022, -5.661, 13.0667], [-8.9526, 1.3534, 10.9165], [0.0357, -5.6276, 8.8041], [1.6318, -5.715, 6.5279], [8.1852, 0.0497, 10.9237], [0.0008, 2.8372, 21.8976], [0.7805, 1.3934, 2.2061], [-0.7708, 4.2429, 6.5626], [0.053, -8.5171, 8.6714], [-0.8519, 1.441, 6.5626], [0.0228, 2.8317, 13.0474], [0.7965, -7.1213, 10.9263], [-0.0001, 2.8261, 8.8017], [1.6042, 2.7823, 6.56], [-1.5998, -8.4881, 10.9547], [7.3433, 1.4351, 13.1551], [-1.676, -5.6653, 10.9569], [-3.2284, -2.8313, 15.285], [-2.4417, -4.1901, 8.6544], [-3.2932, -5.6248, 15.2988], [-2.4513, 7.08, 13.0431], [-1.6579, -2.8547, 10.9241], [-2.454, -4.2444, 17.534], [-0.8448, -4.2892, 15.2993], [-4.043, -4.2178, 10.8904], [4.8985, 5.6677, 13.1667], [-4.1649, -1.465, 10.8736], [-5.6682, 1.4079, 15.2863], [-4.9131, 0.0345, 8.6666], [-5.7375, -1.3899, 15.2796], [4.8946, -5.6643, 13.0294], [-4.0517, 1.3629, 10.9342], [-4.9101, -0.0044, 17.532], [-3.2939, -0.0457, 15.2939], [-6.4806, -0.0191, 10.8984], [-2.4258, -7.1076, 8.7512], [-2.4472, 4.2451, 13.1078], [4.8977, 2.8322, 4.3656], [-7.3602, 1.424, 8.7348], [2.4476, -4.2485, 13.1037], [2.4287, -7.0759, 8.7393], [2.4519, 4.2633, 13.0932], [-0.0103, 0.0199, 0.0043], [0.0079, 0.0027, 13.1118], [0.0002, -2.8474, 8.7423], [0.0012, 8.5036, 13.1029], [-2.449, 1.4113, 8.7467], [7.3467, -4.2461, 13.0927], [-2.4509, -1.414, 17.4782], [-2.4493, -1.4226, 4.3712], [-4.9084, 5.6604, 8.7486], [4.8988, 0.0044, 13.0906], [4.8996, -2.8347, 8.7305], [-4.9055, 2.8427, 4.3754], [2.4512, 1.413, 8.7338], [-7.3598, -4.2459, 13.1063], [2.4658, -1.4249, 17.4753], [2.4486, -1.425, 4.3731], [0.0043, 5.6654, 8.7437], [-0.0009, -5.662, 4.3595], [0.0025, 2.8302, 17.4678], [0.0012, 2.8164, 4.3896], [7.3577, 1.4218, 8.7261], [-2.4441, -4.2537, 13.1227], [4.912, 5.681, 8.7282], [-4.896, -0.003, 13.1083]]}}}, {"form": 2, "energy, eV": {"r²SCAN": 0.01, "PBEsol": 0.0, "RPBE": 0.0}, "in r²SCAN": {"parts": ["Mo vacancy", "Al on Mo's site"], "the parts' distances from each other, from an antisite's lattice site": [5.21], "its vibrations' entropy over form 1's, with thermal expansion, in k": 0.0, "its share of these defects at 300 °C": 0.44}}, {"form": 3, "energy, eV": {"r²SCAN": 0.11, "PBEsol": 0.14, "RPBE": 0.13}, "in r²SCAN": {"parts": [{"part": "Al vacancy", "site's multiplicity and symmetry": "12, 3."}, "Al on Mo's site", "Al on Mo's site"], "the parts' distances from each other, from an antisite's lattice site": [2.83, 2.83, 4.9], "its vibrations' entropy over form 1's, with thermal expansion, in k": -0.3, "its share of these defects at 300 °C": 0.04}}, {"form": 4, "energy, eV": {"r²SCAN": 0.27, "PBEsol": 0.25, "RPBE": 0.27}, "in r²SCAN": {"parts": [{"part": "Al vacancy", "site's multiplicity and symmetry": "18, .2"}, "Al on Mo's site", "Al on Mo's site"], "the parts' distances from each other, from an antisite's lattice site": [2.71, 2.71, 5.21]}}, {"form": 5, "energy, eV": {"r²SCAN": 0.35, "PBEsol": 0.34, "RPBE": 0.33}, "in r²SCAN": {"parts": [{"part": "Al vacancy", "site's multiplicity and symmetry": "18, .2"}, "Al on Mo's site", "Al on Mo's site"], "the parts' distances from each other, from an antisite's lattice site": [2.71, 4.89, 4.9]}}, {"form": 6, "energy, eV": {"r²SCAN": 0.38, "PBEsol": 0.38, "RPBE": 0.35}, "in r²SCAN": {"parts": [{"part": "Al vacancy", "site's multiplicity and symmetry": "12, 3."}, "Al on Mo's site", "Al on Mo's site"], "the parts' distances from each other, from an antisite's lattice site": [2.83, 4.43, 5.21]}}, {"form": 7, "energy, eV": {"r²SCAN": 0.45, "PBEsol": 0.44, "RPBE": 0.43}, "in r²SCAN": {"parts": [{"part": "Al vacancy", "site's multiplicity and symmetry": "18, .2"}, "Al on Mo's site", "Al on Mo's site"], "the parts' distances from each other, from an antisite's lattice site": [2.71, 3.95, 4.9]}}, {"form": 8, "energy, eV": {"r²SCAN": 0.47, "PBEsol": 0.46, "RPBE": 0.43}, "in r²SCAN": {"parts": [{"part": "Al vacancy", "site's multiplicity and symmetry": "12, 3."}, "Al on Mo's site", "Al on Mo's site"], "the parts' distances from each other, from an antisite's lattice site": [2.83, 5.16, 5.21]}}, {"form": 9, "energy, eV": {"r²SCAN": 0.85, "PBEsol": 0.82, "RPBE": 0.77}, "in r²SCAN": {"parts": ["Mo vacancy", "Al on Mo's site", "Al on Mo's site", {"part": "Mo on Al's site", "site's multiplicity and symmetry": "12, 3."}], "the parts' distances from each other, from an antisite's lattice site": [4.9, 4.9, 2.83, 4.9, 2.83, 2.83]}}, {"form": 10, "energy, eV": {"r²SCAN": 0.9, "PBEsol": 0.86, "RPBE": 0.82}, "in r²SCAN": {"parts": [{"part": "Al vacancy", "site's multiplicity and symmetry": "12, 3."}, "Al on Mo's site", "Al on Mo's site"], "the parts' distances from each other, from an antisite's lattice site": [5.16, 5.16, 4.9]}}, {"form": 11, "energy, eV": {"r²SCAN": 1.25, "PBEsol": 1.17, "RPBE": 1.12}, "in r²SCAN": {"parts": [{"part": "Al vacancy", "site's multiplicity and symmetry": "18, .2"}, "Al on Mo's site", "Al on Mo's site", "Al on Mo's site", {"part": "Mo on Al's site", "site's multiplicity and symmetry": "12, 3."}], "the parts' distances from each other, from an antisite's lattice site": [2.71, 4.81, 3.95, 2.76, 4.9, 4.9, 2.83, 4.9, 2.83, 2.83]}}, {"form": 12, "energy, eV": {"r²SCAN": 1.58, "PBEsol": 1.48, "RPBE": 1.42}, "in r²SCAN": {"parts": ["Mo vacancy", "Al on Mo's site", "Al on Mo's site", {"part": "Mo on Al's site", "site's multiplicity and symmetry": "12, 3."}], "the parts' distances from each other, from an antisite's lattice site": [4.9, 5.21, 2.83, 5.21, 2.83, 4.43]}}, {"form": 13, "energy, eV": {"r²SCAN": 1.58, "PBEsol": 1.49, "RPBE": 1.43}, "in r²SCAN": {"parts": ["Mo vacancy", "Al on Mo's site", "Al on Mo's site", {"part": "Mo on Al's site", "site's multiplicity and symmetry": "12, 3."}], "the parts' distances from each other, from an antisite's lattice site": [4.9, 5.21, 2.83, 5.21, 2.83, 4.43]}}, {"form": 14, "energy, eV": {"r²SCAN": 1.63, "PBEsol": 1.52, "RPBE": 1.45}, "in r²SCAN": {"parts": ["Mo vacancy", "Al on Mo's site", "Al on Mo's site", {"part": "Mo on Al's site", "site's multiplicity and symmetry": "12, 3."}], "the parts' distances from each other, from an antisite's lattice site": [4.9, 5.21, 2.83, 5.21, 2.83, 5.16]}}, {"form": 15, "energy, eV": {"r²SCAN": 1.88, "PBEsol": 1.78, "RPBE": 1.72}, "in r²SCAN": {"parts": [{"part": "Al vacancy", "site's multiplicity and symmetry": "12, 3."}, "Al on Mo's site", "Al on Mo's site", "Al on Mo's site", {"part": "Mo on Al's site", "site's multiplicity and symmetry": "12, 3."}], "the parts' distances from each other, from an antisite's lattice site": [5.16, 2.83, 2.83, 2.83, 5.21, 5.21, 4.43, 4.9, 2.83, 2.83]}}, {"form": 16, "energy, eV": {"r²SCAN": 1.96, "PBEsol": 1.84, "RPBE": 1.78}, "in r²SCAN": {"parts": [{"part": "Al vacancy", "site's multiplicity and symmetry": "18, .2"}, "Al on Mo's site", "Al on Mo's site", "Al on Mo's site", {"part": "Mo on Al's site", "site's multiplicity and symmetry": "12, 3."}], "the parts' distances from each other, from an antisite's lattice site": [3.95, 2.71, 2.71, 2.71, 5.21, 4.9, 2.83, 5.21, 5.16, 2.83]}}, {"form": 17, "energy, eV": {"r²SCAN": 1.99, "PBEsol": 1.89, "RPBE": 1.8}, "in r²SCAN": {"parts": [{"part": "Al vacancy", "site's multiplicity and symmetry": "12, 3."}, "Al on Mo's site", "Al on Mo's site", "Al on Mo's site", {"part": "Mo on Al's site", "site's multiplicity and symmetry": "18, .2"}], "the parts' distances from each other, from an antisite's lattice site": [2.83, 5.16, 2.83, 2.71, 5.21, 4.9, 3.95, 5.21, 2.71, 2.71]}}, {"form": 18, "energy, eV": {"r²SCAN": 2.02, "PBEsol": 1.86, "RPBE": 1.8}, "in r²SCAN": {"parts": [{"part": "Al vacancy", "site's multiplicity and symmetry": "18, .2"}, "Al on Mo's site", "Al on Mo's site", "Al on Mo's site", {"part": "Mo on Al's site", "site's multiplicity and symmetry": "18, .2"}], "the parts' distances from each other, from an antisite's lattice site": [3.95, 4.89, 2.71, 2.92, 5.21, 5.21, 2.71, 4.9, 2.71, 3.95]}}, {"form": 19, "energy, eV": {"r²SCAN": 2.27, "PBEsol": 2.14, "RPBE": 2.05}, "in r²SCAN": {"parts": [{"part": "Al vacancy", "site's multiplicity and symmetry": "12, 3."}, "Al on Mo's site", "Al on Mo's site", "Al on Mo's site", {"part": "Mo on Al's site", "site's multiplicity and symmetry": "18, .2"}], "the parts' distances from each other, from an antisite's lattice site": [2.83, 5.16, 5.16, 2.71, 5.21, 5.21, 2.71, 4.9, 2.71, 3.95]}}, {"form": 20, "energy, eV": {"r²SCAN": 2.72, "PBEsol": 2.58, "RPBE": 2.47}, "in r²SCAN": {"parts": ["Mo vacancy", "Al on Mo's site", "Al on Mo's site", {"part": "Mo on Al's site", "site's multiplicity and symmetry": "12, 3."}], "the parts' distances from each other, from an antisite's lattice site": [5.21, 5.21, 2.83, 4.9, 5.16, 5.16]}}, {"form": 21, "energy, eV": {"r²SCAN": 2.91, "PBEsol": 2.75, "RPBE": 2.65}, "in r²SCAN": {"parts": [{"part": "Al vacancy", "site's multiplicity and symmetry": "18, .2"}, "Al on Mo's site", "Al on Mo's site", "Al on Mo's site", {"part": "Mo on Al's site", "site's multiplicity and symmetry": "12, 3."}], "the parts' distances from each other, from an antisite's lattice site": [2.71, 2.71, 3.95, 2.71, 5.21, 5.21, 2.83, 4.9, 5.16, 5.16]}}], "hops, with energies likewise": [{"hop": 1, "from form": 5, "to form": 3, "moves": ["Al goes 2.59 Å, from Al's site to Al's site"], "saddle, eV": {"r²SCAN": 1.07, "PBEsol": 0.94, "RPBE": 0.91}}, {"hop": 2, "from form": 3, "to form": 3, "moves": ["Al goes 2.77 Å along about ⟨210⟩, from Al's site to Al's site"], "saddle, eV": {"r²SCAN": 1.06, "PBEsol": 0.93, "RPBE": 0.87}}, {"hop": 3, "from form": 6, "to form": 4, "moves": ["Al goes 2.77 Å, from Al's site to Al's site"], "saddle, eV": {"r²SCAN": 1.26, "PBEsol": 1.12, "RPBE": 1.08}}, {"hop": 4, "from form": 10, "to form": 5, "moves": ["Al goes 2.45 Å, from Al's site to Al's site"], "saddle, eV": {"r²SCAN": 1.29, "PBEsol": 1.15, "RPBE": 1.1}}, {"hop": 5, "from form": 7, "to form": 10, "moves": ["Al goes 2.44 Å, from Al's site to Al's site"], "saddle, eV": {"r²SCAN": 1.32, "PBEsol": 1.17, "RPBE": 1.13}}, {"hop": 6, "from form": 11, "to form": 11, "moves": ["Al goes 2.18 Å along about ⟨120⟩, from Al's site to Al's site"], "saddle, eV": {"r²SCAN": 1.37, "PBEsol": 1.25, "RPBE": 1.2}}, {"hop": 7, "from form": 3, "to form": 7, "moves": ["Al goes 2.78 Å, from Al's site to Al's site"], "saddle, eV": {"r²SCAN": 1.47, "PBEsol": 1.34, "RPBE": 1.28}}, {"hop": 8, "from form": 9, "to form": 11, "moves": ["Al goes 2.54 Å, from Al's site to Mo's site"], "saddle, eV": {"r²SCAN": 1.73, "PBEsol": 1.54, "RPBE": 1.47}}, {"hop": 9, "from form": 12, "to form": 15, "moves": ["Al goes 2.64 Å along about ⟨120⟩, from Al's site to Mo's site"], "saddle, eV": {"r²SCAN": 2.36, "PBEsol": 2.13, "RPBE": 2.03}}, {"hop": 10, "from form": 16, "to form": 14, "moves": ["Al goes 2.55 Å, from Mo's site to Al's site"], "saddle, eV": {"r²SCAN": 2.44, "PBEsol": 2.21, "RPBE": 2.12}}, {"hop": 11, "from form": 15, "to form": 13, "moves": ["Al goes 2.74 Å along about ⟨120⟩, from Mo's site to Al's site"], "saddle, eV": {"r²SCAN": 2.46, "PBEsol": 2.24, "RPBE": 2.14}}, {"hop": 12, "from form": 19, "to form": 18, "moves": ["Al goes 2.14 Å, from Al's site to Al's site"], "saddle, eV": {"r²SCAN": 2.49, "PBEsol": 2.24, "RPBE": 2.14}}, {"hop": 13, "from form": 18, "to form": 17, "moves": ["Al goes 2.49 Å, from Al's site to Al's site"], "saddle, eV": {"r²SCAN": 2.69, "PBEsol": 2.44, "RPBE": 2.34}}, {"hop": 14, "from form": 20, "to form": 21, "moves": ["Al goes 2.61 Å, from Al's site to Mo's site"], "saddle, eV": {"r²SCAN": 3.53, "PBEsol": 3.24, "RPBE": 3.12}}, {"hop": 15, "from form": 21, "to form": 19, "moves": ["Mo goes 2.57 Å, from Al's site to Al's site"], "saddle, eV": {"r²SCAN": 3.85, "PBEsol": 3.65, "RPBE": 3.5}}, {"hop": 16, "from form": 17, "to form": 16, "moves": ["Mo goes 2.68 Å, from Al's site to Al's site"], "saddle, eV": {"r²SCAN": 3.86, "PBEsol": 3.65, "RPBE": 3.51}}, {"hop": 17, "from form": 3, "to form": 9, "moves": ["Mo goes 3.04 Å along about ⟨210⟩, from Mo's site to Al's site"], "saddle, eV": {"r²SCAN": 3.87, "PBEsol": 3.73, "RPBE": 3.54}, "r²SCAN Vineyard prefactor from form 1, THz": 190.0}, {"hop": 18, "from form": 8, "to form": 4, "moves": ["Al goes 3.9 Å, from Al's site to Al's site"], "saddle, eV": {"r²SCAN": 4.0, "PBEsol": 3.79, "RPBE": 3.57}}, {"hop": 19, "from form": 6, "to form": 12, "moves": ["Mo goes 2.99 Å along about ⟨1-10⟩, from Mo's site to Al's site"], "saddle, eV": {"r²SCAN": 4.06, "PBEsol": 3.88, "RPBE": 3.7}}, {"hop": 20, "from form": 13, "to form": 6, "moves": ["Mo goes 2.97 Å along about ⟨210⟩, from Al's site to Mo's site"], "saddle, eV": {"r²SCAN": 4.11, "PBEsol": 3.92, "RPBE": 3.73}}, {"hop": 21, "from form": 14, "to form": 8, "moves": ["Mo goes 2.99 Å along about ⟨120⟩, from Al's site to Mo's site"], "saddle, eV": {"r²SCAN": 4.09, "PBEsol": 3.93, "RPBE": 3.74}}, {"hop": 22, "from form": 10, "to form": 20, "moves": ["Mo goes 2.9 Å along about ⟨210⟩, from Mo's site to Al's site"], "saddle, eV": {"r²SCAN": 4.47, "PBEsol": 4.26, "RPBE": 4.06}, "r²SCAN Vineyard prefactor from form 1, THz": 310.0}], "directions": {"in the basal plane": {"the hops in one period of r²SCAN's route, each in some orientation and sense": [17, 8, 6, 8, 17, 2, 17, 8, 6, 8, 17, 2], "limiting hop": {"r²SCAN": 17, "PBEsol": 17, "RPBE": 17}, "migration barrier, eV": {"r²SCAN": 3.87, "PBEsol": 3.73, "RPBE": 3.54, "spread": "0.33 eV, or 9% of their mean size"}, "form 1 isn't on this route, whose barrier from its own lowest form is, in eV": {"r²SCAN": 3.76, "PBEsol": 3.59, "RPBE": 3.42}, "activation energy, with its formation, eV": {"r²SCAN": 5.95, "PBEsol": 5.77, "RPBE": 5.24, "spread": "0.71 eV, or 13% of their mean size"}, "r²SCAN migration volume": 5.8, "rates": {"r²SCAN unstable mode, i THz": 4.8, "r²SCAN Vineyard prefactor from form 1, in the fixed cell, THz": 190.0, "prefactor with thermal expansion, as used, THz": 1300.0, "prefactor in a method with another limiting hop or lowest form, from r²SCAN's vibrations of those, with thermal expansion, as used, THz": {"PBEsol": 1300.0}, "log10 of the passages over one such saddle each way, per second, over the number of defects in the lowest form": {"100 °C": {"r²SCAN": -37.2, "PBEsol": -35.3, "RPBE": -32.8, "spread": 4.4}, "300 °C": {"r²SCAN": -19.0, "PBEsol": -17.7, "RPBE": -16.1, "spread": 2.9}, "400 °C": {"r²SCAN": -13.9, "PBEsol": -12.8, "RPBE": -11.4, "spread": 2.5}}}, "log10 of the defect's own diffusion coefficient at 300 °C, in cm²/s": {"r²SCAN": -35.3, "PBEsol": -34.0, "RPBE": -32.3}, "limiting saddle, in r²SCAN": {"moving atoms": [{"element": "Mo", "off the straight line": 0.08, "neighbours": {"Al": "2 at 2.51, 1 at 2.58, 1 at 2.60, 1 at 2.81, 2 at 2.91, 1 at 2.93"}, "moment": 1.28}], "structure": {"elements, in order": "Al161Mo30", "positions": [[-2.5076, -7.0785, 13.129], [-1.666, 2.8388, 10.9278], [-3.2091, 5.6598, 15.2885], [-2.454, 4.2411, 8.6815], [-3.2776, 2.8749, 15.2892], [7.3578, -1.3933, 13.0554], [-1.5922, 5.6316, 10.9227], [-2.4395, 4.2517, 17.5268], [-0.8089, 4.2073, 15.283], [-4.0483, 4.2938, 10.9268], [-4.8778, -2.8527, 13.1543], [-4.1445, 7.0798, 10.9252], [4.1194, 4.2464, 6.5505], [-4.9047, -2.8346, 17.4169], [4.0552, 1.4596, 6.5548], [4.8776, 2.7983, 13.0841], [-4.0803, -1.464, 19.6536], [4.8982, 2.8384, 8.8015], [6.5071, 2.7842, 6.5519], [3.2737, -8.4442, 10.9253], [-7.3441, 1.4134, 13.1644], [3.1876, -5.6616, 10.9167], [1.7266, -2.8326, 15.3377], [2.4527, -4.2435, 8.6854], [1.5719, -5.6406, 15.2631], [2.4677, 7.1214, 13.0168], [3.2981, -2.867, 10.9235], [2.4614, -4.2986, 17.5139], [4.0379, -4.3186, 15.2494], [0.83, -4.1869, 10.9414], [2.4282, -7.0805, 13.1573], [3.2269, 2.82, 10.9322], [1.6887, 5.6919, 15.2577], [2.4501, 4.242, 8.6744], [1.6676, 2.8888, 15.2701], [-7.3626, -1.3986, 13.0709], [3.3221, 5.6355, 10.9139], [2.4106, 4.2943, 17.5416], [4.0534, 4.184, 15.2583], [0.857, 4.3145, 10.9127], [-0.0129, -0.0109, 4.4404], [0.7596, -1.4247, 10.9327], [-0.6909, 1.4092, 15.2951], [0.0009, -0.0027, 8.6882], [-0.7504, -1.3809, 15.3249], [-0.0002, -0.0131, 21.8018], [0.8616, 1.3748, 10.9378], [-0.0325, 0.0258, 17.5713], [1.7112, -0.143, 15.4195], [-1.5843, 0.0659, 10.9588], [-0.004, -2.8415, 13.1841], [0.8088, 7.1528, 10.8875], [-0.7703, 9.9203, 15.2991], [-0.0365, -2.862, 17.4063], [-0.8384, 7.1297, 15.2844], [-0.0101, -2.8463, 4.3037], [0.871, -1.4517, 19.6185], [0.0022, 8.4951, 17.5337], [1.615, 8.4646, 15.2849], [-1.6183, -2.7883, 19.6693], [-2.4176, 1.4225, 13.1888], [-1.7155, -0.0165, 19.6713], [6.6535, -2.8503, 15.21], [-2.4387, 1.4182, 17.4043], [6.5106, -5.6368, 15.2647], [-2.4741, 1.3998, 4.3229], [-1.6164, 2.7982, 19.6504], [7.3666, -4.2978, 17.5269], [8.9759, -4.2597, 15.2813], [5.7453, -4.2198, 10.8929], [-2.4513, -1.4223, 21.9061], [8.1156, 2.824, 10.9226], [-3.2635, -0.0376, 6.557], [7.3476, 4.2403, 8.6852], [-3.3476, -2.7974, 6.5379], [-2.4147, -1.4148, 13.0809], [-1.6186, -0.0607, 2.2066], [-2.4173, -1.3799, 8.8115], [-0.8514, -1.4773, 6.5498], [5.7334, 4.295, 10.9345], [-4.9028, 5.6598, 13.1694], [5.6822, -1.4182, 10.8939], [4.0927, 1.2261, 15.3967], [4.9032, 0.0002, 8.6703], [4.1698, -1.482, 15.1394], [-4.8997, -5.6596, 13.0814], [5.743, 1.3847, 10.9053], [4.8987, 2.8518, 17.4919], [6.4348, -0.0378, 15.3279], [3.2864, 0.0316, 10.9152], [4.9441, -2.8716, 13.0929], [5.6833, 7.1273, 10.9226], [-5.6819, 4.2532, 6.5465], [4.9781, -2.9177, 17.3127], [-5.7534, 1.4759, 6.5255], [-4.8935, 2.8315, 13.0535], [-4.211, -7.0543, 10.8143], [-4.9021, 2.8331, 8.7942], [-3.3029, 2.7769, 6.5477], [3.2937, -2.6407, 19.5624], [2.4774, 1.3894, 13.2049], [3.172, 0.126, 19.78], [-8.108, -2.8189, 15.293], [2.3838, 1.5532, 17.4777], [-8.2, -5.6129, 15.298], [2.4442, 1.4105, 4.317], [-6.5099, -2.8109, 10.9926], [-7.3555, -4.2487, 17.5437], [-5.7345, -4.2863, 15.2991], [0.804, 1.4749, 19.7089], [2.4537, -1.4051, 21.8707], [-6.5826, 2.8226, 10.9229], [1.678, -0.0078, 6.5571], [-7.3559, 4.2461, 8.6774], [1.5967, -2.8048, 6.5574], [2.4474, -1.4245, 13.0705], [-6.5146, 5.6108, 10.9312], [2.4418, -1.423, 8.8036], [4.0521, -1.4674, 6.5564], [0.8382, -1.3783, 2.1873], [0.021, 5.6882, 13.151], [0.7438, 4.2589, 19.6847], [-0.7816, -4.2759, 6.5441], [-0.0015, 5.6712, 17.4146], [-0.8274, -7.0217, 6.5351], [-0.0272, -5.6695, 13.0426], [-8.9525, 1.3615, 10.9221], [0.0358, -5.6369, 8.8052], [1.636, -5.6988, 6.5432], [8.1858, 0.0516, 10.9187], [0.0038, 2.8387, 21.9071], [0.7592, 1.4028, 2.2074], [-0.8038, 4.2361, 6.5445], [0.0368, -8.5078, 8.6803], [-0.8688, 1.4396, 6.5595], [0.0403, 2.8358, 13.0409], [0.774, -7.1218, 10.9207], [-0.0053, 2.8276, 8.8012], [1.5891, 2.7828, 6.5533], [-1.6445, -8.4604, 10.9478], [7.3387, 1.4069, 13.1472], [-1.7251, -5.6739, 10.9302], [-3.1948, -2.825, 15.2979], [-2.4559, -4.2344, 8.6644], [-3.2972, -5.6277, 15.2947], [-2.4508, 7.0768, 13.0498], [-1.6535, -2.8688, 10.9409], [-2.4565, -4.2518, 17.5307], [-0.8615, -4.3191, 15.2779], [-4.0798, -4.2795, 10.8493], [4.904, 5.6829, 13.1524], [-4.1006, -1.4047, 10.96], [-5.6572, 1.4068, 15.2913], [-4.8976, 0.0484, 8.6777], [-5.7328, -1.3891, 15.29], [4.8908, -5.6689, 13.0213], [-4.0371, 1.3888, 10.9479], [-4.9084, -0.0098, 17.5273], [-3.2601, -0.051, 15.2995], [-6.4797, 0.0134, 10.9327], [-2.4319, -7.081, 8.7241], [-2.4344, 4.2471, 13.1119], [4.8947, 2.8363, 4.3723], [-7.339, 1.3949, 8.7398], [2.4434, -4.2489, 13.1], [2.427, -7.0752, 8.745], [2.4604, 4.2777, 13.0727], [-0.0133, 0.0212, 0.0124], [0.0332, -0.0035, 13.1271], [-0.0395, -2.8509, 8.7408], [-0.0112, 8.504, 13.1086], [-2.4608, 1.3986, 8.7514], [7.3668, -4.2662, 13.0714], [-2.4565, -1.4148, 17.4888], [-2.4549, -1.4335, 4.3755], [-4.9106, 5.6568, 8.7509], [4.9265, -0.0052, 13.0369], [4.9076, -2.8402, 8.7204], [-4.9134, 2.8547, 4.3531], [2.4437, 1.4175, 8.732], [-7.3636, -4.2122, 13.1542], [3.7236, -0.6466, 17.4639], [2.4475, -1.4249, 4.3751], [-0.0054, 5.6516, 8.7365], [-0.0032, -5.6525, 4.3705], [0.021, 2.846, 17.4822], [-0.0119, 2.8154, 4.3832], [7.3609, 1.4203, 8.7216], [-2.471, -4.2531, 13.1071], [4.9171, 5.676, 8.7248], [-4.8799, 0.0045, 13.1248]]}}}, "along c": {"the hops in one period of r²SCAN's route, each in some orientation and sense": [22, 14, 15, 12, 13, 16, 10, 21, 18, 18, 21, 10, 16, 13, 12, 15, 14, 22, 4, 1, 7, 5, 22, 14, 15, 12, 13, 16, 10, 21, 18, 18, 21, 10, 16, 13, 12, 15, 14, 22, 4, 1, 7, 5], "limiting hop": {"r²SCAN": 22, "PBEsol": 22, "RPBE": 22}, "migration barrier, eV": {"r²SCAN": 4.47, "PBEsol": 4.26, "RPBE": 4.06, "spread": "0.41 eV, or 10% of their mean size"}, "form 1 isn't on this route, whose barrier from its own lowest form is, in eV": {"r²SCAN": 4.36, "PBEsol": 4.12, "RPBE": 3.93}, "activation energy, with its formation, eV": {"r²SCAN": 6.55, "PBEsol": 6.29, "RPBE": 5.75, "spread": "0.79 eV, or 13% of their mean size"}, "r²SCAN migration volume": 4.4, "rates": {"r²SCAN unstable mode, i THz": 3.5, "r²SCAN Vineyard prefactor from form 1, in the fixed cell, THz": 310.0, "prefactor with thermal expansion, as used, THz": 1300.0, "prefactor in a method with another limiting hop or lowest form, from r²SCAN's vibrations of those, with thermal expansion, as used, THz": {"PBEsol": 1400.0}, "log10 of the passages over one such saddle each way, per second, over the number of defects in the lowest form": {"100 °C": {"r²SCAN": -45.3, "PBEsol": -42.4, "RPBE": -39.7, "spread": 5.6}, "300 °C": {"r²SCAN": -24.2, "PBEsol": -22.3, "RPBE": -20.6, "spread": 3.6}, "400 °C": {"r²SCAN": -18.4, "PBEsol": -16.7, "RPBE": -15.3, "spread": 3.1}}}, "log10 of the defect's own diffusion coefficient at 300 °C, in cm²/s": {"r²SCAN": -39.8, "PBEsol": -37.9, "RPBE": -36.2}, "limiting saddle, in r²SCAN": {"moving atoms": [{"element": "Mo", "off the straight line": 0.08, "neighbours": {"Al": "1 at 2.49, 1 at 2.52, 2 at 2.62, 1 at 2.82, 1 at 2.85, 2 at 2.88"}}], "structure": {"elements, in order": "Al161Mo30", "positions": [[-2.4489, -7.0918, 13.1663], [-1.6854, 2.8244, 10.9194], [-3.222, 5.6578, 15.2942], [-2.4578, 4.2338, 8.6775], [-3.2864, 2.8878, 15.3079], [7.4796, -1.5319, 13.1395], [-1.6163, 5.6173, 10.9164], [-2.4485, 4.2837, 17.5866], [-0.8367, 4.2109, 15.3069], [-4.0629, 4.2858, 10.9333], [-4.8968, -2.842, 13.1402], [-4.1473, 7.0784, 10.9256], [4.1199, 4.2563, 6.5276], [-4.9007, -2.8211, 17.4189], [4.0677, 1.4579, 6.5544], [4.8616, 2.9944, 12.9427], [-4.0562, -1.4482, 19.6513], [4.891, 2.896, 8.7289], [6.513, 2.7922, 6.5269], [3.2829, -8.4386, 10.9275], [-7.3675, 1.4034, 13.1663], [3.2109, -5.6331, 10.9197], [1.6868, -2.8341, 15.3022], [2.4645, -4.2118, 8.6872], [1.5938, -5.6264, 15.2814], [2.442, 7.0911, 13.0429], [3.3418, -2.7889, 10.9456], [2.442, -4.2342, 17.5391], [4.0279, -4.3218, 15.2795], [0.8643, -4.1504, 10.9436], [2.4331, -7.0757, 13.1598], [3.195, 2.8394, 10.8754], [1.6643, 5.6808, 15.2836], [2.443, 4.2561, 8.6598], [1.6644, 2.9029, 15.2855], [-7.3627, -1.4188, 13.0471], [3.295, 5.6454, 10.9043], [2.4043, 4.2785, 17.5417], [4.0648, 4.2353, 15.2378], [0.8368, 4.2921, 10.9128], [-0.0107, -0.0365, 4.4511], [0.7159, -1.4127, 10.8957], [-0.7177, 1.4189, 15.2884], [-0.0166, -0.0234, 8.6548], [-0.8226, -1.3579, 15.2909], [0.0023, 0.0109, 21.7915], [0.8197, 1.3616, 10.8918], [0.0309, 0.007, 17.5254], [1.7078, -0.0602, 15.2384], [-1.6221, 0.0436, 10.9431], [-0.0145, -2.8266, 13.1739], [0.761, 7.0837, 10.9245], [-0.7628, 9.9207, 15.2907], [0.0029, -2.8196, 17.4207], [-0.8344, 7.1309, 15.2822], [-0.0843, -2.9005, 4.3115], [0.8502, -1.4358, 19.6601], [-0.0129, 8.4907, 17.5529], [1.6053, 8.4606, 15.3012], [-1.6017, -2.7788, 19.6559], [-2.4433, 1.4187, 13.1895], [-1.6699, 0.0153, 19.6546], [6.5916, -2.8543, 15.3127], [-2.4273, 1.4372, 17.4071], [6.5061, -5.6321, 15.2618], [-2.4618, 1.3813, 4.334], [-1.5926, 2.7974, 19.6443], [7.3697, -4.3103, 17.5408], [8.9569, -4.253, 15.3082], [5.7673, -4.163, 10.9081], [-2.4409, -1.4123, 21.891], [8.0752, 2.7731, 10.9712], [-3.2627, -0.0837, 6.5454], [7.3723, 4.2393, 8.6617], [-4.9017, -2.8245, 8.6146], [-2.4516, -1.4066, 13.0695], [-1.5847, -0.0686, 2.2114], [-2.4345, -1.4102, 8.7973], [-0.8924, -1.5297, 6.528], [5.7577, 4.3815, 10.8505], [-4.9061, 5.6557, 13.1742], [5.6654, -1.3024, 11.0352], [4.2138, 1.363, 15.1154], [4.8918, -0.0133, 8.6977], [4.1212, -1.3766, 15.2397], [-4.8973, -5.6595, 13.0795], [5.7023, 1.5037, 10.7491], [4.8702, -0.0284, 17.5187], [6.5944, -0.1044, 15.4033], [3.3284, 0.0723, 10.9629], [4.9273, -2.8858, 13.173], [5.695, 7.1358, 10.9106], [-5.6668, 4.2538, 6.5624], [4.8489, -2.8423, 17.4261], [-5.7702, 1.4753, 6.5393], [-4.9085, 2.8275, 13.0624], [-4.0425, -7.1277, 10.959], [-4.9108, 2.829, 8.8017], [-3.3013, 2.7505, 6.5588], [3.2801, -2.766, 19.6788], [2.3985, 1.4713, 13.1178], [3.2379, 0.0389, 19.6707], [-8.0756, -2.8299, 15.2899], [2.4464, 1.3888, 17.4011], [-8.2004, -5.604, 15.3049], [2.4548, 1.4062, 4.3231], [-6.4951, -2.8842, 10.9324], [-7.3333, -4.2552, 17.5446], [-5.7253, -4.2895, 15.2968], [0.8485, 1.4657, 19.6687], [2.4557, -1.3961, 21.9181], [-6.6002, 2.7987, 10.9345], [1.6741, -0.0129, 6.5522], [-7.3598, 4.2373, 8.6882], [1.5747, -2.8067, 6.5552], [2.3981, -1.444, 13.0201], [-6.5181, 5.5981, 10.9348], [2.4297, -1.416, 8.803], [4.0418, -1.4624, 6.5652], [0.8286, -1.4107, 2.2027], [-0.0075, 5.6668, 13.1633], [0.7027, 4.2629, 19.6773], [-0.8193, -4.3109, 6.4969], [-0.0399, 5.6697, 17.4387], [-0.7616, -7.065, 6.5971], [0.006, -5.6559, 13.0623], [-9.0035, 1.3444, 10.9416], [0.0583, -5.6211, 8.8202], [1.6396, -5.6936, 6.5425], [8.0164, 0.1064, 11.0673], [0.0427, 2.8088, 21.909], [0.7874, 1.3769, 2.2215], [-0.7725, 4.2411, 6.5553], [0.0747, -8.5402, 8.6987], [-0.8607, 1.4326, 6.558], [0.0024, 2.8433, 13.0428], [0.8055, -7.1215, 10.9319], [-0.0086, 2.8228, 8.7864], [1.604, 2.7748, 6.5523], [-1.5892, -8.4934, 10.9741], [6.4948, 2.6936, 15.0629], [-1.6691, -5.6657, 10.9601], [-3.2133, -2.8199, 15.295], [-2.4172, -4.2211, 8.6749], [-3.2877, -5.6265, 15.3039], [-2.4506, 7.0794, 13.0405], [-1.6545, -2.8607, 10.936], [-2.4522, -4.2414, 17.536], [-0.8429, -4.2888, 15.3024], [-4.0459, -4.2446, 10.92], [4.9046, 5.719, 13.1307], [-4.1484, -1.4325, 10.9341], [-5.6673, 1.4206, 15.2958], [-4.9232, 0.0481, 8.6747], [-5.7329, -1.3747, 15.2925], [4.9029, -5.661, 13.0214], [-4.0643, 1.3756, 10.9447], [-4.8972, 0.0151, 17.5379], [-3.2846, -0.0344, 15.3026], [-6.5021, -0.008, 10.9255], [-2.3919, -7.1339, 8.7925], [-2.4406, 4.2421, 13.1106], [4.8976, 2.8423, 4.3563], [-7.3593, 1.3976, 8.7499], [2.4575, -4.2433, 13.1105], [2.4452, -7.0686, 8.7483], [2.4418, 4.2693, 13.0757], [-0.0006, 0.0098, 0.014], [0.0118, 0.0134, 13.1063], [-0.0432, -2.8572, 8.7266], [0.0043, 8.5045, 13.1025], [-2.4682, 1.3849, 8.7465], [7.3592, -4.2539, 13.1008], [-2.4385, -1.4004, 17.4822], [-2.4768, -1.419, 4.3344], [-4.9044, 5.6556, 8.7558], [6.1151, 0.6937, 13.0655], [4.9074, -2.8151, 8.7403], [-4.9075, 2.8431, 4.3801], [2.4451, 1.4053, 8.7253], [-7.3486, -4.2481, 13.1271], [2.4691, -1.4117, 17.4768], [2.4361, -1.4341, 4.3752], [0.0058, 5.6612, 8.7428], [-0.0084, -5.694, 4.3887], [0.0503, 2.8241, 17.4574], [0.0034, 2.8091, 4.3938], [7.3729, 1.4473, 8.6872], [-2.44, -4.2509, 13.13], [4.9032, 5.708, 8.7026], [-4.8931, 0.0047, 13.1258]]}}}}, "for reference, copper's vacancy, calculated alike": {"migration barrier, eV": {"r²SCAN": 0.81, "PBEsol": 0.82, "RPBE": 0.69}, "activation energy, with its formation, eV": {"r²SCAN": 1.96, "PBEsol": 2.07, "RPBE": 1.68}}, "doubts": ["Some of these results are doubtful; see the notes after them."], "notes_on_the_results": {"doubts": ["The search found other magnetic states, lower by up to 0.09 eV in r²SCAN. Their energies are used, but their structures weren't relaxed again. r²SCAN tends to overstate metals' magnetism."]}, "run_times": ["r²SCAN relaxation of the crystal, and its stresses in each functional, in our DFT code (12 atoms): 227 s on 16 vCPUs (AMD EPYC).", "r²SCAN relaxation in our DFT code (192 atoms): 8 s on one H200.", "r²SCAN single point, with a search for lower electronic states, in our DFT code (192 atoms): 25 s on one H200.", "PBEsol single point, with a search for lower electronic states, in our DFT code (192 atoms): 13 s on one H200.", "RPBE single point, with a search for lower electronic states, in our DFT code (192 atoms): 11 s on one H200.", "r²SCAN vibrations in our DFT code, 2 runs (192 atoms): 19 to 20 s each on one H200.", "search for forms and paths on a learned potential (191 atoms): 5,169 s on 16 vCPUs (AMD EPYC).", "r²SCAN single points on proposed structures in our DFT code, 11 runs (191 atoms): 13 to 22 s each on one H100.", "r²SCAN relaxation in our DFT code, 22 runs (191 atoms): 10 to 20 s each on one H100.", "r²SCAN climbing-image elastic band in our DFT code, 22 runs (191 atoms): 28 to 44 s each on one H100.", "r²SCAN single point, with a search for lower electronic states, in our DFT code, 43 runs (191 atoms): 20 to 49 s each on one H100.", "PBEsol single point, with a search for lower electronic states, in our DFT code, 43 runs (191 atoms): 12 to 24 s each on one H100.", "RPBE single point, with a search for lower electronic states, in our DFT code, 43 runs (191 atoms): 13 to 30 s each on one H100.", "r²SCAN vibrations, for some of the atoms, in our DFT code, 35 runs (191 atoms): 164 to 188 s each on one H100.", "r²SCAN vibrations, for some of the atoms, in our DFT code (191 atoms): 8,401 s on 16 vCPUs (Intel Xeon 6975P-C)."]}